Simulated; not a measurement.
{"material": "P6₃/m Ba₄Ta₂O₉(0001) on Immm CsO(011)", "family": "junctions of semiconductors and insulators", "design": {"substrate": "CsO", "film": "Ba4Ta2O9", "fit": 1}, "method": "One abrupt interface between two stoichiometric slabs in vacuum, at 0 K, with the film strained to the substrate. Indices are on the axes of each space group's standard setting. Each crystal was relaxed beforehand in r²SCAN+rVV10 in VASP. The learned potential PET-MAD ranked its faces and endings, and with D3 chose the arrangement, and but for magnetic metals and some other magnets set the film's thinning and inner displacements and each slab's far face, which DFT holds as they are. r²SCAN+rVV10 in our DFT code (PAW, 480 eV, dipole correction) relaxed up to 6 Å on each side of the interface, and the same atoms of each slab alone, for up to three pairs of endings. The values are those of the pair with the highest work of separation less the cost of its two cuts, which is the potential's less what the bare slabs gain in DFT. Band edges are those of the unstrained bulk crystals in HSE06, plus any spin–orbit shift from r²SCAN in VASP, lined up by the atoms' potentials in each slab's middle, and followed to the interface along any field there.", "check_against_measurements": {"summary": "The valence offsets were compared with published measurements on 103 pairs, whatever face was measured, and the conduction offsets on 40, many of them derived from measured gaps. They were 0.91 and 0.93 eV off (root mean square). Half of the valence offsets were within 0.38 eV, but 19 missed by over 1 eV, and the worst by 3.9 eV. Sorted afterwards, those with a face that is said to be made neutral by a partly filled plane, or with a warning of a field, did no better than predicting no change, and those with a gap of over 6 eV were about 1.2 eV off. The work and the dipole are unchecked. About a fifth of the library was added after this comparison: most of its magnets, ordered alloys and semimetals, every crystal of over 24 atoms, and those with Pr, Nd or a noble gas.", "properties": {"valence offset": {"bar": "missed, with a mean error in a change of 0.92 eV, against a bar of 0.35 and 1.76 for predicting no change", "least_change_taken_as_resolved": "0.95 eV"}, "conduction offset": {"bar": "missed, with a mean error in a change of 0.70 eV, against a bar of 0.35 and 1.42 for predicting no change", "least_change_taken_as_resolved": "0.95 eV"}}}, "known_limit": "Our DFT code often warns that a k-mesh, which is shifted off Γ, lacks the crystal's symmetry. For 107 bulk crystals with that warning, the HSE06 gaps were within 0.1 eV of VASP's. Its effect on the slabs is untested.", "warnings": ["Only those faces of Ba₄Ta₂O₉ that have small cells were tried, so it may have one of lower energy.", "Nothing tests how far the two crystals would react in time, or whether this interface could be grown. Other faces, endings or oxygen contents can give very different values."], "caution": "Some of these results are doubtful; see the notes after them.", "substrate": {"formula": "CsO", "space_group": "Immm", "lattice_lengths_A": [4.281, 6.384, 7.485], "face": "(011)", "cells_in_the_ending": 1, "outer_planes_before_relaxing": "Cs, O at 0.6 Å, O at 1.8 Å, Cs at 2.4 Å", "on_the_relaxed_bare_face": "each element's outermost atom lies at a depth of 0.0 Å for Cs and 0.7 Å for O", "hse06_gap_eV": 3.23, "r2scan_rvv10_gap_without_spin_orbit_coupling_eV": 2.08, "spin_orbit_coupling_included": true, "bare_ionisation_energy_eV": 2.47, "bare_electron_affinity_eV": -0.76}, "film": {"formula": "Ba4Ta2O9", "space_group": "P6_3/m", "lattice_lengths_A": [6.069, 6.069, 16.417], "face": "(0001)", "cells_in_the_ending": 2, "outer_planes_before_relaxing": "Ba, O₆ at 1.8 Å, Ba₂ at 2.2 Å, Ta₂ at 2.6 Å", "on_the_relaxed_bare_face": "each element's outermost atom lies at a depth of 0.0 Å for Ba, 1.3 Å for O and 2.3 Å for Ta", "note": "The lattice lengths are the unstrained crystal's, and the bare levels the strained film's.", "hse06_gap_eV": 5.6, "r2scan_rvv10_gap_without_spin_orbit_coupling_eV": 4.56, "spin_orbit_coupling_included": true, "bare_ionisation_energy_eV": 4.28, "bare_electron_affinity_eV": -1.32}, "fit": "4 cells of Ba₄Ta₂O₉(0001) on 6 of CsO(011), with [1-100] along [11-1], in 126.3 Å² and 276 atoms; the film is strained by +2.2% and −3.2% in the plane and +0.5% along its normal", "values": {"valence_offset_eV": -1.16, "conduction_offset_eV": 1.21, "work_of_separation_J_per_m2": 0.66, "shortest_distance_across_A": 2.65, "interface_dipole_eV": 0.65, "alignment": "straddling (type I), with the lower conduction edge in CsO and the higher valence edge in CsO"}, "standard_errors": {}, "definitions": {"valence_offset_eV": "The film's valence edge less the substrate's.", "conduction_offset_eV": "The film's conduction edge less the substrate's.", "work_of_separation_J_per_m2": "The energy to part the interface into two relaxed slabs, with the film still strained.", "shortest_distance_across_A": "The shortest distance between an atom of the substrate and one of the film.", "interface_dipole_eV": "How far joining raises the film's levels against the substrate's, from where a common vacuum level puts them."}, "search": ["the learned potential PET-MAD, with D3's dispersion, relaxed 32 placings, and has a work of separation of 0.65 J/m² for this one", "CsO ends, before relaxing and in one cell of its face, in Cs, O at 0.6 Å, O at 1.8 Å, Cs at 2.4 Å", "Ba₄Ta₂O₉(0001) is made neutral by a partly filled outer plane, and ends, before relaxing and in 2 cells of its face, in Ba, O₆ at 1.8 Å, Ba₂ at 2.2 Å, Ta₂ at 2.6 Å"], "other_endings": [], "bonding": "shortest distance across 2.65 Å (Ba–O, the film's atom first); contacts within 1.17 times their covalent radii and 0.7 Å of both atoms' shortest: Ba–O 5.5 per nm² at 2.65–3.24 Å, O–Cs 11.1 per nm² at 2.85–3.56 Å, Ba–Cs 2.4 per nm² at 3.52–3.72 Å, Ta–Cs 1.6 per nm² at 3.60–3.66 Å", "structure": {"cell_A": [[4.281, 9.837, 0.0], [-10.702, 4.919, 0.0], [0.0, 0.0, 56.0]], "symbols": "Cs O O Cs Cs O O Cs Cs O O Cs Cs O O Cs Cs O O Cs Cs O O Cs Cs O O Cs Cs O O Cs Cs O O Cs Cs O O Cs Cs O O Cs Cs O O Cs Cs O O Cs Cs O O Cs Cs O O Cs Cs O O Cs Cs O O Cs Cs O O Cs Cs O O Cs Cs O O Cs Cs O O Cs Cs O O Cs Cs O O Cs Cs O O Cs Ba O O O O O O Ba Ba Ta Ta Ba O O O Ba O O O Ta Ta Ba Ba O O O O O O Ba Ba O O O O O O Ba Ba Ta Ta Ba O O O Ba O O O Ta Ta Ba Ba O O O O O O Ba Ba O O O O O O Ba Ba Ta Ta Ba O O O Ba O O O Ta Ta Ba Ba O O O O O O Ba Ba O O O O O O Ba Ba Ta Ta Ba O O O Ba O O O Ta Ta Ba Ba O O O O O O Ba Ba O O O O O O Ba Ba Ta Ta Ba O O O Ba O O O Ta Ta Ba Ba O O O O O O Ba Ba O O O O O O Ba Ba Ta Ta Ba O O O Ba O O O Ta Ta Ba Ba O O O O O O Ba", "substrate_atoms": 96, "positions_from_the_learned_potential_A": [[-6.44, 6.5, 6.54], [-6.44, 9.57, 7.26], [-4.3, 5.66, 8.38], [-4.29, 8.68, 9.02], [-4.28, 5.82, 11.48], [-4.28, 8.83, 12.12], [-4.28, 9.81, 13.26], [-6.42, 7.9, 13.9], [-6.42, 5.04, 16.34], [-6.42, 8.05, 16.98], [-6.42, 9.03, 18.12], [-4.28, 7.12, 18.76], [-6.44, 9.21, 21.71], [-4.13, 7.61, 21.99], [-3.95, 8.53, 23.16], [-7.01, 6.21, 24.5], [-0.02, 1.58, 6.54], [-0.02, 4.65, 7.26], [-8.58, 5.66, 8.38], [-8.57, 8.68, 9.02], [-8.56, 5.82, 11.48], [-8.56, 8.83, 12.12], [-8.56, 9.81, 13.26], [0.0, 2.98, 13.9], [-0.0, 0.12, 16.34], [0.0, 3.13, 16.98], [-0.0, 4.11, 18.12], [-8.56, 7.12, 18.76], [0.1, 4.19, 21.04], [-8.63, 7.15, 21.87], [-8.76, 8.17, 22.96], [-0.11, 1.48, 23.77], [-2.16, 6.5, 6.54], [-2.16, 9.57, 7.26], [-0.02, 5.66, 8.38], [-0.01, 8.68, 9.02], [-0.0, 5.82, 11.48], [0.0, 8.83, 12.12], [-0.0, 9.81, 13.26], [-2.14, 7.9, 13.9], [-2.14, 5.04, 16.34], [-2.14, 8.05, 16.98], [-2.14, 9.03, 18.12], [0.0, 7.12, 18.76], [-2.1, 9.3, 21.23], [-0.48, 7.69, 23.13], [0.45, 7.99, 24.26], [-3.34, 5.88, 24.09], [-4.3, 11.42, 6.54], [-8.58, 4.65, 7.26], [-2.16, 10.58, 8.38], [-6.43, 3.76, 9.02], [-2.14, 10.74, 11.48], [-6.42, 3.91, 12.12], [-6.42, 4.89, 13.26], [-4.28, 12.82, 13.9], [-4.28, 9.96, 16.34], [-4.28, 12.97, 16.98], [-8.56, 4.11, 18.12], [-2.14, 12.04, 18.76], [-8.42, 4.33, 21.27], [-1.91, 12.16, 22.06], [-6.15, 3.5, 22.99], [-4.08, 11.89, 23.99], [2.12, 6.5, 6.54], [2.12, 9.57, 7.26], [-6.44, 10.58, 8.38], [-6.43, 13.59, 9.02], [-6.42, 10.74, 11.48], [-6.42, 13.75, 12.12], [-6.42, 14.73, 13.26], [2.14, 7.9, 13.9], [2.14, 5.04, 16.34], [2.14, 8.05, 16.98], [2.14, 9.03, 18.12], [-6.42, 12.04, 18.76], [1.87, 8.97, 21.66], [-6.64, 12.21, 22.41], [-6.39, 13.54, 23.05], [0.12, 4.94, 24.47], [-0.02, 11.42, 6.54], [-4.3, 4.65, 7.26], [2.12, 10.58, 8.38], [-2.15, 3.76, 9.02], [2.14, 10.74, 11.48], [-2.14, 3.91, 12.12], [-2.14, 4.89, 13.26], [-4.28, 2.98, 13.9], [0.0, 9.96, 16.34], [-4.28, 3.13, 16.98], [-4.28, 4.11, 18.12], [-2.14, 2.21, 18.76], [-4.26, 4.26, 21.09], [-2.07, 2.35, 21.74], [-2.0, 3.47, 22.73], [-3.88, 1.85, 23.94], [-6.83, 6.06, 49.46], [-1.97, 5.36, 47.95], [-4.84, 5.65, 48.18], [-3.16, 8.04, 47.96], [-2.81, 11.45, 47.91], [-0.25, 9.72, 47.91], [-2.48, 2.02, 47.98], [-4.95, 3.04, 47.51], [-5.29, 9.53, 47.66], [-3.39, 6.41, 47.14], [-4.0, 12.62, 47.12], [-6.83, 6.01, 45.54], [-4.55, 7.42, 45.67], [-3.81, 4.9, 45.65], [-1.97, 6.86, 45.64], [-2.01, 9.7, 45.79], [0.26, 11.25, 45.59], [-4.4, 11.12, 45.65], [-6.79, 3.21, 45.61], [-3.46, 6.43, 44.15], [-3.99, 12.58, 44.15], [-4.88, 3.18, 43.69], [-5.42, 9.33, 43.69], [-3.13, 8.09, 43.28], [-2.18, 5.32, 43.32], [-5.01, 5.8, 43.28], [-2.59, 1.94, 43.28], [-2.72, 11.46, 43.32], [-0.19, 9.49, 43.28], [-6.86, 6.03, 41.51], [-2.04, 9.71, 41.51], [-0.95, 11.34, 39.74], [-6.17, 4.28, 39.71], [-3.35, 3.78, 39.73], [-5.77, 7.65, 39.74], [-1.35, 7.97, 39.71], [-3.89, 9.93, 39.73], [-3.47, 6.41, 39.33], [-4.01, 12.55, 39.33], [-4.9, 3.16, 38.87], [-5.44, 9.31, 38.87], [-6.88, 6.03, 37.38], [-3.8, 2.09, 37.38], [-4.53, 4.66, 37.38], [-2.1, 12.55, 37.38], [-2.07, 9.71, 37.38], [-4.34, 8.24, 37.38], [0.29, 8.35, 37.38], [-1.56, 6.41, 37.38], [-4.9, 3.16, 35.9], [-5.44, 9.31, 35.9], [-3.47, 6.4, 35.44], [-4.01, 12.55, 35.44], [-6.17, 4.28, 35.06], [-3.35, 3.78, 35.04], [-0.95, 11.34, 35.03], [-1.35, 7.97, 35.06], [-3.88, 9.93, 35.04], [-5.77, 7.65, 35.03], [-6.86, 6.03, 33.26], [-2.04, 9.72, 33.26], [-2.19, 5.32, 31.45], [-5.01, 5.8, 31.47], [-3.13, 8.09, 31.48], [-2.72, 11.46, 31.45], [-0.19, 9.49, 31.47], [-2.6, 1.94, 31.48], [-4.89, 3.18, 31.07], [-5.42, 9.33, 31.07], [-3.45, 6.44, 30.63], [-3.99, 12.58, 30.61], [-6.81, 6.03, 29.06], [-4.55, 7.48, 29.12], [-3.83, 4.91, 29.1], [-1.97, 6.88, 29.17], [-2.01, 9.73, 29.11], [0.25, 11.22, 29.16], [-4.41, 11.04, 29.12], [-2.55, 12.96, 29.09], [-3.41, 6.37, 27.64], [-4.05, 12.48, 27.6], [-4.99, 3.21, 27.22], [-5.4, 9.26, 27.22], [-3.07, 8.04, 26.75], [-2.05, 5.38, 26.8], [-4.92, 5.79, 26.69], [-2.69, 2.0, 26.75], [-2.85, 11.32, 26.69], [-0.28, 9.63, 26.85], [-1.85, 9.12, 24.92], [-1.48, 3.6, 49.46], [-7.32, 7.82, 47.95], [0.51, 3.19, 48.18], [2.19, 5.58, 47.96], [2.54, 8.99, 47.91], [-5.6, 12.18, 47.91], [-7.83, 4.48, 47.98], [-10.3, 5.5, 47.51], [0.06, 7.07, 47.66], [-8.74, 8.86, 47.14], [1.35, 10.16, 47.12], [-1.48, 3.55, 45.54], [0.8, 4.96, 45.67], [-9.17, 7.36, 45.65], [-7.32, 9.32, 45.64], [-7.36, 12.16, 45.79], [-5.09, 13.71, 45.59], [0.95, 8.66, 45.65], [-1.44, 0.75, 45.61], [-8.81, 8.89, 44.15], [1.36, 10.12, 44.15], [-10.24, 5.64, 43.69], [-0.07, 6.87, 43.69], [2.22, 5.63, 43.28], [-7.54, 7.78, 43.32], [0.35, 3.34, 43.28], [-7.94, 4.4, 43.28], [2.63, 9.0, 43.32], [-5.54, 11.95, 43.28], [-1.51, 3.57, 41.51], [-7.39, 12.17, 41.51], [-6.3, 13.8, 39.74], [-0.82, 1.82, 39.71], [-8.7, 6.24, 39.73], [-0.42, 5.19, 39.74], [-6.7, 10.43, 39.71], [1.47, 7.47, 39.73], [-8.83, 8.87, 39.33], [1.34, 10.1, 39.33], [-10.25, 5.62, 38.87], [-0.09, 6.85, 38.87], [-1.53, 3.57, 37.38], [-9.15, 4.55, 37.38], [0.83, 2.2, 37.38], [3.25, 10.09, 37.38], [-7.42, 12.17, 37.38], [1.01, 5.78, 37.38], [-5.06, 10.81, 37.38], [-6.91, 8.86, 37.38], [-10.26, 5.62, 35.9], [-0.09, 6.85, 35.9], [-8.82, 8.86, 35.44], [1.34, 10.09, 35.44], [-0.82, 1.82, 35.06], [-8.7, 6.24, 35.04], [-6.3, 13.8, 35.03], [-6.7, 10.43, 35.06], [1.47, 7.47, 35.04], [-0.42, 5.19, 35.03], [-1.51, 3.57, 33.26], [-7.39, 12.17, 33.26], [-7.54, 7.77, 31.45], [0.34, 3.34, 31.47], [2.22, 5.63, 31.48], [2.63, 9.0, 31.45], [-5.55, 11.95, 31.47], [-7.95, 4.4, 31.48], [-10.24, 5.64, 31.07], [-0.07, 6.87, 31.07], [-8.81, 8.89, 30.62], [1.35, 10.12, 30.62], [-1.47, 3.56, 28.98], [0.8, 5.02, 29.1], [-9.18, 7.36, 29.15], [-7.33, 9.34, 29.14], [-7.35, 12.15, 29.16], [-5.11, 13.62, 29.13], [0.99, 8.63, 29.13], [-1.46, 0.75, 29.11], [-8.8, 8.82, 27.62], [1.34, 10.21, 27.63], [-10.17, 5.6, 27.3], [-0.01, 6.96, 27.36], [2.18, 5.54, 26.66], [-7.47, 7.71, 26.91], [0.39, 3.23, 26.75], [-7.96, 4.26, 26.69], [2.6, 9.1, 26.73], [-5.67, 11.96, 26.75], [3.04, 7.34, 24.98]], "relaxed_positions_A": [[-6.44, 6.5, 6.54], [-6.44, 9.57, 7.26], [-4.3, 5.66, 8.38], [-4.29, 8.68, 9.02], [-4.28, 5.82, 11.48], [-4.28, 8.83, 12.12], [-4.28, 9.81, 13.26], [-6.42, 7.9, 13.9], [-6.42, 5.04, 16.34], [-6.42, 8.05, 16.98], [-6.42, 9.03, 18.12], [-4.28, 7.12, 18.76], [-6.46, 9.22, 21.74], [-4.15, 7.61, 21.98], [-3.95, 8.52, 23.16], [-7.01, 6.17, 24.5], [-0.02, 1.58, 6.54], [-0.02, 4.65, 7.26], [-8.58, 5.66, 8.38], [-8.57, 8.68, 9.02], [-8.56, 5.82, 11.48], [-8.56, 8.83, 12.12], [-8.56, 9.81, 13.26], [0.0, 2.98, 13.9], [0.0, 0.12, 16.34], [0.0, 3.13, 16.98], [0.0, 4.11, 18.12], [-8.56, 7.12, 18.76], [0.1, 4.19, 21.05], [-8.65, 7.15, 21.88], [-8.8, 8.16, 22.96], [-0.14, 1.47, 23.76], [-2.16, 6.5, 6.54], [-2.16, 9.57, 7.26], [-0.02, 5.66, 8.38], [-0.01, 8.68, 9.02], [0.0, 5.82, 11.48], [0.0, 8.83, 12.12], [0.0, 9.81, 13.26], [-2.14, 7.9, 13.9], [-2.14, 5.04, 16.34], [-2.14, 8.05, 16.98], [-2.14, 9.03, 18.12], [0.0, 7.12, 18.76], [-2.11, 9.3, 21.24], [-0.48, 7.74, 23.13], [0.43, 7.97, 24.29], [-3.34, 5.87, 24.06], [-4.3, 11.42, 6.54], [-8.58, 4.65, 7.26], [-2.16, 10.58, 8.38], [-6.43, 3.76, 9.02], [-2.14, 10.74, 11.48], [-6.42, 3.91, 12.12], [-6.42, 4.89, 13.26], [-4.28, 12.82, 13.9], [-4.28, 9.96, 16.34], [-4.28, 12.97, 16.98], [-8.56, 4.11, 18.12], [-2.14, 12.04, 18.76], [-8.44, 4.33, 21.26], [-1.91, 12.15, 22.07], [-6.18, 3.5, 22.98], [-4.1, 11.86, 23.97], [2.12, 6.5, 6.54], [2.12, 9.57, 7.26], [-6.44, 10.58, 8.38], [-6.43, 13.59, 9.02], [-6.42, 10.74, 11.48], [-6.42, 13.75, 12.12], [-6.42, 14.73, 13.26], [2.14, 7.9, 13.9], [2.14, 5.04, 16.34], [2.14, 8.05, 16.98], [2.14, 9.03, 18.12], [-6.42, 12.04, 18.76], [1.85, 8.96, 21.65], [-6.63, 12.19, 22.41], [-6.41, 13.53, 23.01], [0.12, 4.93, 24.47], [-0.02, 11.42, 6.54], [-4.3, 4.65, 7.26], [2.12, 10.58, 8.38], [-2.15, 3.76, 9.02], [2.14, 10.74, 11.48], [-2.14, 3.91, 12.12], [-2.14, 4.89, 13.26], [-4.28, 2.98, 13.9], [0.0, 9.96, 16.34], [-4.28, 3.13, 16.98], [-4.28, 4.11, 18.12], [-2.14, 2.21, 18.76], [-4.26, 4.26, 21.08], [-2.08, 2.36, 21.74], [-2.02, 3.48, 22.72], [-3.89, 1.85, 23.92], [-6.82, 6.05, 49.45], [-1.96, 5.36, 47.93], [-4.83, 5.64, 48.17], [-3.15, 8.04, 47.94], [-2.8, 11.44, 47.89], [-0.24, 9.72, 47.9], [-2.47, 2.02, 47.96], [-4.94, 3.04, 47.49], [-5.28, 9.52, 47.64], [-3.38, 6.4, 47.12], [-3.99, 12.61, 47.11], [-6.82, 6.01, 45.52], [-4.54, 7.42, 45.66], [-3.81, 4.9, 45.63], [-1.96, 6.86, 45.62], [-2.0, 9.7, 45.77], [0.27, 11.24, 45.58], [-4.39, 11.11, 45.63], [-6.78, 3.21, 45.59], [-3.45, 6.43, 44.13], [-3.98, 12.58, 44.13], [-4.88, 3.18, 43.67], [-5.41, 9.33, 43.67], [-3.12, 8.09, 43.26], [-2.18, 5.31, 43.3], [-5.0, 5.8, 43.27], [-2.58, 1.94, 43.26], [-2.71, 11.46, 43.3], [-0.18, 9.49, 43.27], [-6.85, 6.02, 41.49], [-2.03, 9.71, 41.49], [-0.94, 11.34, 39.73], [-6.16, 4.27, 39.69], [-3.34, 3.78, 39.71], [-5.76, 7.65, 39.73], [-1.35, 7.96, 39.69], [-3.88, 9.93, 39.71], [-3.47, 6.4, 39.31], [-4.0, 12.55, 39.31], [-4.9, 3.16, 38.85], [-5.43, 9.31, 38.85], [-6.88, 6.02, 37.37], [-3.79, 2.09, 37.37], [-4.52, 4.66, 37.37], [-2.09, 12.55, 37.37], [-2.06, 9.71, 37.37], [-4.33, 8.23, 37.37], [0.3, 8.35, 37.37], [-1.55, 6.4, 37.37], [-4.9, 3.16, 35.88], [-5.43, 9.31, 35.88], [-3.46, 6.4, 35.42], [-4.0, 12.55, 35.42], [-6.16, 4.27, 35.04], [-3.34, 3.78, 35.03], [-0.95, 11.34, 35.01], [-1.34, 7.96, 35.04], [-3.87, 9.93, 35.03], [-5.76, 7.65, 35.01], [-6.85, 6.02, 33.24], [-2.03, 9.71, 33.24], [-2.18, 5.31, 31.43], [-5.0, 5.8, 31.46], [-3.12, 8.08, 31.47], [-2.71, 11.46, 31.43], [-0.19, 9.49, 31.46], [-2.59, 1.94, 31.47], [-4.88, 3.18, 31.05], [-5.41, 9.33, 31.05], [-3.44, 6.44, 30.61], [-3.98, 12.58, 30.6], [-6.8, 6.03, 29.05], [-4.55, 7.48, 29.11], [-3.82, 4.91, 29.07], [-1.96, 6.88, 29.15], [-2.01, 9.72, 29.1], [0.26, 11.21, 29.14], [-4.41, 11.04, 29.1], [-2.54, 12.95, 29.08], [-3.41, 6.37, 27.63], [-4.04, 12.48, 27.58], [-4.99, 3.21, 27.2], [-5.4, 9.26, 27.21], [-3.08, 8.06, 26.77], [-2.05, 5.4, 26.78], [-4.91, 5.8, 26.67], [-2.68, 2.0, 26.73], [-2.84, 11.33, 26.68], [-0.28, 9.63, 26.85], [-1.86, 9.15, 24.93], [-1.47, 3.59, 49.45], [-7.31, 7.82, 47.93], [0.52, 3.18, 48.17], [2.2, 5.58, 47.94], [2.55, 8.98, 47.89], [-5.59, 12.18, 47.9], [-7.82, 4.48, 47.96], [-10.29, 5.5, 47.49], [0.07, 7.06, 47.64], [-8.73, 8.86, 47.12], [1.36, 10.16, 47.11], [-1.47, 3.55, 45.52], [0.81, 4.96, 45.66], [-9.16, 7.36, 45.63], [-7.31, 9.32, 45.62], [-7.35, 12.16, 45.77], [-5.08, 13.7, 45.58], [0.96, 8.65, 45.63], [-1.43, 0.75, 45.59], [-8.8, 8.89, 44.13], [1.37, 10.12, 44.13], [-10.23, 5.64, 43.67], [-0.06, 6.87, 43.67], [2.23, 5.63, 43.26], [-7.53, 7.77, 43.3], [0.35, 3.34, 43.27], [-7.94, 4.4, 43.26], [2.64, 9.0, 43.3], [-5.53, 11.95, 43.27], [-1.5, 3.56, 41.49], [-7.38, 12.17, 41.49], [-6.3, 13.8, 39.73], [-0.81, 1.82, 39.69], [-8.69, 6.24, 39.71], [-0.41, 5.19, 39.73], [-6.7, 10.42, 39.69], [1.47, 7.47, 39.71], [-8.82, 8.86, 39.31], [1.35, 10.09, 39.31], [-10.25, 5.62, 38.85], [-0.08, 6.85, 38.85], [-1.52, 3.56, 37.37], [-9.14, 4.54, 37.37], [0.83, 2.2, 37.37], [3.26, 10.09, 37.37], [-7.41, 12.17, 37.37], [1.02, 5.77, 37.37], [-5.05, 10.81, 37.37], [-6.9, 8.86, 37.37], [-10.25, 5.62, 35.88], [-0.08, 6.85, 35.88], [-8.81, 8.86, 35.42], [1.35, 10.09, 35.42], [-0.81, 1.82, 35.04], [-8.69, 6.24, 35.03], [-6.3, 13.8, 35.01], [-6.7, 10.42, 35.04], [1.48, 7.47, 35.03], [-0.41, 5.19, 35.01], [-1.5, 3.56, 33.24], [-7.39, 12.17, 33.24], [-7.53, 7.77, 31.43], [0.35, 3.34, 31.46], [2.23, 5.63, 31.47], [2.64, 9.0, 31.43], [-5.54, 11.95, 31.46], [-7.94, 4.4, 31.47], [-10.23, 5.64, 31.05], [-0.06, 6.87, 31.05], [-8.8, 8.88, 30.6], [1.36, 10.12, 30.61], [-1.46, 3.55, 28.96], [0.82, 5.02, 29.09], [-9.17, 7.36, 29.14], [-7.32, 9.34, 29.12], [-7.35, 12.13, 29.15], [-5.1, 13.61, 29.11], [1.0, 8.63, 29.12], [-1.45, 0.75, 29.09], [-8.79, 8.82, 27.61], [1.35, 10.22, 27.62], [-10.17, 5.59, 27.28], [0.0, 6.97, 27.34], [2.19, 5.54, 26.66], [-7.47, 7.71, 26.89], [0.39, 3.24, 26.75], [-7.94, 4.27, 26.71], [2.61, 9.09, 26.72], [-5.66, 11.97, 26.73], [3.04, 7.34, 24.96]], "largest_force_eV_per_A": 0.03}, "notes_on_the_results": {"warnings": ["Ba₄Ta₂O₉'s bare levels, and so the dipole, are those of its partly filled plane, and may be far from a real surface's. So may the line-up, where the crystals hardly bond.", "The joined cell has rearranged, moving an atom of Cs in CsO by 2.6 Å, and another search could end elsewhere."]}, "run_times": ["structure search with the learned potential PET-MAD and D3 (276 atoms): 553 s on 16 vCPUs (Intel Xeon).", "r²SCAN+rVV10 potentials and edges of a bulk crystal in our DFT code, 2 runs (4 to 30 atoms): 9 to 12 s each on 16 vCPUs (AMD EPYC).", "HSE06 band edges of a bulk crystal in our DFT code (4 atoms): 8 s on 16 vCPUs (AMD EPYC).", "HSE06 band edges of a bulk crystal in our DFT code (30 atoms): 21 s on 60 vCPUs (AMD EPYC).", "r²SCAN+rVV10 relaxation of a slab in our DFT code, 3 runs (96 to 276 atoms): 154 to 812 s each on 16 vCPUs (Intel Xeon).", "r²SCAN+rVV10 single point of a slab in our DFT code, 3 runs (96 to 276 atoms): 48 to 407 s each on 16 vCPUs (Intel Xeon)."]}